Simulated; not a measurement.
{"material": "R-3c Ga₂O₃(10-11) on Pm-3m Ca₃SnO(100)", "family": "junctions of semiconductors and insulators", "design": {"substrate": "Ca3SnO", "film": "Ga2O3 R-3c", "fit": 1}, "method": "One abrupt interface between two stoichiometric slabs in vacuum, at 0 K, with the film strained to the substrate. Indices are on the axes of each space group's standard setting. Each crystal was relaxed beforehand in r²SCAN+rVV10 in VASP. The learned potential PET-MAD ranked its faces and endings, and with D3 chose the arrangement, and but for magnetic metals and some other magnets set the film's thinning and inner displacements and each slab's far face, which DFT holds as they are. r²SCAN+rVV10 in our DFT code (PAW, 480 eV, dipole correction) relaxed up to 6 Å on each side of the interface, and the same atoms of each slab alone, for up to three pairs of endings. The values are those of the pair with the highest work of separation less the cost of its two cuts, which is the potential's less what the bare slabs gain in DFT. Band edges are those of the unstrained bulk crystals in HSE06, plus any spin–orbit shift from r²SCAN in VASP, lined up by the atoms' potentials in each slab's middle, and followed to the interface along any field there.", "check_against_measurements": {"summary": "The valence offsets were compared with published measurements on 103 pairs, whatever face was measured, and the conduction offsets on 40, many of them derived from measured gaps. They were 0.91 and 0.93 eV off (root mean square). Half of the valence offsets were within 0.38 eV, but 19 missed by over 1 eV, and the worst by 3.9 eV. Sorted afterwards, those with a face that is said to be made neutral by a partly filled plane, or with a warning of a field, did no better than predicting no change, and those with a gap of over 6 eV were about 1.2 eV off. The work and the dipole are unchecked. About a fifth of the library was added after this comparison: most of its magnets, ordered alloys and semimetals, every crystal of over 24 atoms, and those with Pr, Nd or a noble gas.", "properties": {"valence offset": {"bar": "missed, with a mean error in a change of 0.92 eV, against a bar of 0.35 and 1.76 for predicting no change", "least_change_taken_as_resolved": "0.95 eV"}, "conduction offset": {"bar": "missed, with a mean error in a change of 0.70 eV, against a bar of 0.35 and 1.42 for predicting no change", "least_change_taken_as_resolved": "0.95 eV"}}}, "known_limit": "Our DFT code often warns that a k-mesh, which is shifted off Γ, lacks the crystal's symmetry. For 107 bulk crystals with that warning, the HSE06 gaps were within 0.1 eV of VASP's. Its effect on the slabs is untested.", "warnings": ["Nothing tests how far the two crystals would react in time, or whether this interface could be grown. Other faces, endings or oxygen contents can give very different values."], "caution": "Some of these results are doubtful; see the notes after them.", "substrate": {"formula": "Ca3SnO", "space_group": "Pm-3m", "lattice_lengths_A": [4.809, 4.809, 4.809], "face": "(100)", "cells_in_the_ending": 2, "outer_planes_before_relaxing": "Ca₂O, Ca₂Sn₂ at 2.4 Å", "on_the_relaxed_bare_face": "each element's outermost atom lies at a depth of 0.0 Å for O, 0.0 Å for Ca and 2.1 Å for Sn", "hse06_gap_eV": 0.24, "r2scan_rvv10_gap_without_spin_orbit_coupling_eV": 0.12, "spin_orbit_coupling_included": true, "bare_ionisation_energy_eV": 1.55, "bare_electron_affinity_eV": 1.31}, "film": {"formula": "Ga2O3", "space_group": "R-3c", "lattice_lengths_A": [4.985, 4.985, 13.421], "face": "(10-11)", "cells_in_the_ending": 1, "outer_planes_before_relaxing": "O, Ga at 0.4 Å, O at 0.8 Å, Ga at 1.2 Å", "on_the_relaxed_bare_face": "each element's outermost atom lies at a depth of 0.0 Å for O and 0.8 Å for Ga", "note": "The lattice lengths are the unstrained crystal's, and the bare levels the strained film's.", "hse06_gap_eV": 4.63, "r2scan_rvv10_gap_without_spin_orbit_coupling_eV": 3.53, "spin_orbit_coupling_included": true, "bare_ionisation_energy_eV": 9.11, "bare_electron_affinity_eV": 4.48}, "fit": "2 cells of Ga₂O₃(10-11) on 2 of Ca₃SnO(100), with [1-210] along [001], in 46.2 Å² and 140 atoms; the film is strained by +2.3% and −3.5% in the plane and +0.9% along its normal", "values": {"valence_offset_eV": -4.74, "conduction_offset_eV": -0.35, "work_of_separation_J_per_m2": 1.96, "shortest_distance_across_A": 1.86, "interface_dipole_eV": 2.82, "alignment": "a broken gap (type III), with the lower conduction edge in Ga₂O₃ and the higher valence edge in Ca₃SnO"}, "standard_errors": {"valence_offset_eV": 0.2, "conduction_offset_eV": 0.2, "interface_dipole_eV": 0.2}, "definitions": {"valence_offset_eV": "The film's valence edge less the substrate's.", "conduction_offset_eV": "The film's conduction edge less the substrate's.", "work_of_separation_J_per_m2": "The energy to part the interface into two relaxed slabs, with the film still strained.", "shortest_distance_across_A": "The shortest distance between an atom of the substrate and one of the film.", "interface_dipole_eV": "How far joining raises the film's levels against the substrate's, from where a common vacuum level puts them.", "standard_errors": "Rough allowances for tied endings, a field in a slab, charge in r²SCAN's bands or a semimetal's gap on the k-mesh. They aren't statistical, and leave out the method's own error."}, "search": ["the learned potential PET-MAD, with D3's dispersion, relaxed 32 placings, and has a work of separation of 2.14 J/m² for this one", "Ca₃SnO(100) is made neutral by a partly filled outer plane, and ends, before relaxing and in 2 cells of its face, in Ca₂O, Ca₂Sn₂ at 2.4 Å", "Ga₂O₃ ends, before relaxing and in one cell of its face, in O, Ga at 0.4 Å, O at 0.8 Å, Ga at 1.2 Å"], "other_endings": [], "bonding": "shortest distance across 1.86 Å (Ga–O, the film's atom first); contacts within 1.17 times their covalent radii and 0.7 Å of both atoms' shortest: Ga–O 2.2 per nm² at 1.86 Å, O–Ca 13.0 per nm² at 2.20–2.79 Å", "structure": {"cell_A": [[0.0, 4.809, 0.0], [-9.618, 0.0, 0.0], [0.0, 0.0, 57.6]], "symbols": "Ca Ca O Ca Sn Ca Sn Ca Ca O Ca Ca O Ca Sn Ca Sn Ca Ca O Ca Ca O Ca Sn Ca Sn Ca Ca O Ca Ca O Ca Sn Ca Sn Ca Ca O Ca Ca O Ca Sn Ca Sn Ca Ca O O Ga O Ga O O Ga O Ga O O Ga O Ga O O Ga O Ga O O Ga O Ga O O Ga O Ga O O Ga O Ga O O Ga O Ga O O Ga O Ga O O Ga O Ga O O Ga O Ga O O Ga O Ga O O Ga O Ga O O Ga O Ga O O Ga O Ga O O Ga O Ga O O Ga O Ga O O Ga O Ga O", "substrate_atoms": 50, "positions_from_the_learned_potential_A": [[-0.24, 2.4, 7.14], [-2.87, 4.8, 7.11], [-2.35, 2.41, 7.09], [-2.69, 2.4, 9.38], [-0.01, 0.0, 9.22], [-6.95, 2.4, 9.33], [-4.83, 4.81, 9.56], [-0.01, 2.41, 11.66], [-2.39, 0.0, 11.79], [-2.39, 2.4, 11.81], [-4.81, 2.41, 11.87], [-7.23, 0.0, 11.75], [-7.23, 2.4, 11.73], [-2.4, 2.4, 14.17], [0.0, 0.0, 14.17], [-7.21, 2.4, 14.17], [-4.81, 0.0, 14.17], [0.0, 2.4, 16.58], [-2.4, 0.0, 16.58], [-2.4, 2.4, 16.58], [-4.81, 2.4, 16.58], [-7.21, 0.0, 16.58], [-7.21, 2.4, 16.58], [-2.4, 2.4, 18.98], [0.0, 0.0, 18.98], [-7.21, 2.4, 18.98], [-4.81, 0.0, 18.98], [0.0, 2.4, 21.38], [-2.4, 0.0, 21.38], [-2.4, 2.4, 21.38], [-4.81, 2.4, 21.38], [-7.21, 0.0, 21.38], [-7.21, 2.4, 21.38], [-2.4, 2.4, 23.79], [0.0, 0.0, 23.79], [-7.21, 2.4, 23.79], [-4.81, 0.0, 23.79], [-0.09, 2.42, 26.17], [-2.45, 0.0, 26.32], [-2.42, 2.41, 26.04], [-4.72, 2.39, 26.39], [-7.18, 4.8, 26.19], [-7.17, 2.4, 26.2], [-2.01, 2.57, 29.52], [-0.03, 0.05, 28.34], [-7.4, 2.37, 28.63], [-4.76, 4.69, 28.8], [-5.19, 2.01, 31.13], [-8.3, 4.58, 31.03], [-7.5, 2.48, 30.9], [-0.51, 3.15, 50.51], [-9.47, 4.62, 49.73], [-8.08, 1.01, 49.61], [-6.46, 0.05, 49.28], [-6.18, 3.06, 48.92], [-8.76, 3.77, 48.16], [-7.86, 2.16, 47.99], [-6.48, 0.78, 47.48], [-0.32, 4.55, 46.93], [-9.17, 1.43, 46.68], [-6.91, 2.9, 46.22], [-6.16, 4.58, 45.83], [-9.59, 3.6, 45.35], [-8.22, 2.17, 44.99], [-7.44, 0.48, 44.58], [-0.39, 1.42, 44.15], [-9.23, 4.55, 43.74], [-7.86, 3.09, 43.33], [-6.49, 4.55, 42.92], [-5.71, 1.42, 42.51], [-8.28, 0.48, 42.07], [-7.5, 2.16, 41.67], [-6.13, 3.62, 41.26], [-9.57, 4.57, 40.84], [-8.79, 2.89, 40.44], [-6.55, 1.42, 40.0], [-5.77, 4.55, 39.59], [-9.21, 0.69, 39.18], [-7.85, 2.15, 38.77], [-7.07, 3.83, 38.36], [-0.01, 2.89, 37.92], [-8.89, 4.58, 37.54], [-7.51, 1.2, 37.14], [-6.13, 4.55, 36.76], [-0.54, 0.5, 36.23], [-7.9, 3.82, 35.82], [-7.13, 2.12, 35.56], [-5.73, 0.72, 35.13], [-9.21, 4.57, 34.6], [-8.32, 1.38, 34.28], [-6.01, 2.9, 33.6], [-0.95, 2.44, 33.26], [-8.99, 3.5, 32.98], [-7.55, 2.17, 32.74], [-6.63, 0.51, 32.27], [-5.32, 0.75, 50.51], [-4.66, 2.21, 49.73], [-3.27, 3.41, 49.61], [-1.65, 2.46, 49.28], [-1.37, 0.66, 48.92], [-3.95, 1.37, 48.16], [-3.05, 4.56, 47.99], [-1.67, 3.18, 47.48], [-5.12, 2.15, 46.93], [-4.36, 3.84, 46.68], [-2.1, 0.5, 46.22], [-1.35, 2.17, 45.83], [-4.78, 1.2, 45.35], [-3.41, 4.57, 44.99], [-2.63, 2.89, 44.58], [-5.2, 3.82, 44.15], [-4.42, 2.14, 43.74], [-3.05, 0.69, 43.33], [-1.68, 2.15, 42.92], [-0.9, 3.83, 42.51], [-3.47, 2.89, 42.07], [-2.69, 4.57, 41.67], [-1.32, 1.22, 41.26], [-4.76, 2.17, 40.84], [-3.98, 0.48, 40.44], [-1.74, 3.82, 40.0], [-0.96, 2.14, 39.59], [-4.41, 3.09, 39.18], [-3.04, 4.55, 38.77], [-2.26, 1.42, 38.36], [-4.82, 0.48, 37.92], [-4.06, 2.17, 37.56], [-2.7, 3.61, 37.1], [-1.32, 2.16, 36.72], [-5.33, 2.91, 36.25], [-3.07, 1.42, 35.79], [-2.37, 4.53, 35.48], [-1.04, 3.17, 35.0], [-4.36, 2.16, 34.61], [-3.55, 3.81, 34.12], [-1.25, 0.62, 33.46], [-5.46, 4.67, 33.52], [-4.07, 1.13, 32.93], [-2.69, 4.7, 32.43], [-1.99, 3.04, 31.83]], "relaxed_positions_A": [[-0.24, 2.4, 7.14], [-2.87, 4.8, 7.11], [-2.35, 2.41, 7.09], [-2.69, 2.4, 9.38], [-0.01, 0.0, 9.22], [-6.95, 2.4, 9.33], [-4.83, 4.81, 9.56], [-0.01, 2.41, 11.66], [-2.39, 0.0, 11.79], [-2.39, 2.4, 11.81], [-4.81, 2.41, 11.87], [-7.23, 0.0, 11.75], [-7.23, 2.4, 11.73], [-2.4, 2.4, 14.17], [0.0, 0.0, 14.17], [-7.21, 2.4, 14.17], [-4.81, 0.0, 14.17], [0.0, 2.4, 16.58], [-2.4, 0.0, 16.58], [-2.4, 2.4, 16.58], [-4.81, 2.4, 16.58], [-7.21, 0.0, 16.58], [-7.21, 2.4, 16.58], [-2.4, 2.4, 18.98], [0.0, 0.0, 18.98], [-7.21, 2.4, 18.98], [-4.81, 0.0, 18.98], [0.0, 2.4, 21.38], [-2.4, 0.0, 21.38], [-2.4, 2.4, 21.38], [-4.81, 2.4, 21.38], [-7.21, 0.0, 21.38], [-7.21, 2.4, 21.38], [-2.4, 2.4, 23.79], [0.0, 0.0, 23.79], [-7.21, 2.4, 23.79], [-4.81, 0.0, 23.79], [-0.1, 2.42, 26.17], [-2.46, 0.0, 26.24], [-2.43, 2.41, 26.03], [-4.72, 2.38, 26.35], [-7.19, 4.8, 26.15], [-7.19, 2.4, 26.18], [-2.0, 2.57, 29.44], [-0.07, 0.06, 28.3], [-7.38, 2.35, 28.58], [-4.77, 4.71, 28.69], [-5.11, 1.98, 31.08], [-8.16, 4.59, 30.92], [-7.45, 2.43, 30.82], [-0.48, 3.16, 50.39], [-9.44, 4.62, 49.62], [-8.04, 1.01, 49.49], [-6.43, 0.06, 49.16], [-6.15, 3.07, 48.8], [-8.73, 3.78, 48.05], [-7.83, 2.16, 47.88], [-6.45, 0.78, 47.36], [-0.29, 4.56, 46.82], [-9.14, 1.44, 46.56], [-6.87, 2.91, 46.11], [-6.13, 4.58, 45.71], [-9.56, 3.61, 45.23], [-8.19, 2.17, 44.88], [-7.41, 0.49, 44.47], [-0.36, 1.43, 44.03], [-9.2, 4.55, 43.63], [-7.83, 3.1, 43.21], [-6.46, 4.56, 42.8], [-5.68, 1.43, 42.39], [-8.24, 0.49, 41.96], [-7.47, 2.17, 41.55], [-6.1, 3.63, 41.14], [-9.54, 4.58, 40.73], [-8.76, 2.89, 40.32], [-6.52, 1.43, 39.88], [-5.74, 4.55, 39.48], [-9.18, 0.69, 39.06], [-7.81, 2.15, 38.65], [-7.03, 3.83, 38.25], [0.02, 2.89, 37.81], [-8.86, 4.59, 37.37], [-7.47, 1.2, 37.04], [-6.1, 4.56, 36.63], [-0.5, 0.52, 36.12], [-7.9, 3.82, 35.71], [-7.07, 2.14, 35.43], [-5.69, 0.72, 35.03], [-9.21, 4.61, 34.44], [-8.27, 1.38, 34.19], [-6.03, 2.89, 33.55], [-1.01, 2.52, 33.1], [-8.98, 3.49, 32.85], [-7.52, 2.15, 32.66], [-6.52, 0.49, 32.21], [-5.29, 0.75, 50.39], [-4.63, 2.22, 49.62], [-3.24, 3.42, 49.49], [-1.62, 2.46, 49.16], [-1.34, 0.66, 48.8], [-3.92, 1.37, 48.05], [-3.02, 4.57, 47.88], [-1.64, 3.19, 47.36], [-5.09, 2.15, 46.82], [-4.33, 3.84, 46.56], [-2.07, 0.5, 46.11], [-1.32, 2.18, 45.71], [-4.75, 1.2, 45.23], [-3.38, 4.58, 44.88], [-2.6, 2.89, 44.47], [-5.17, 3.83, 44.03], [-4.39, 2.15, 43.63], [-3.02, 0.69, 43.21], [-1.65, 2.15, 42.8], [-0.87, 3.83, 42.39], [-3.44, 2.89, 41.96], [-2.66, 4.57, 41.55], [-1.29, 1.22, 41.14], [-4.73, 2.17, 40.73], [-3.95, 0.49, 40.32], [-1.71, 3.83, 39.88], [-0.93, 2.15, 39.48], [-4.37, 3.1, 39.06], [-3.01, 4.56, 38.65], [-2.23, 1.43, 38.25], [-4.79, 0.49, 37.81], [-4.03, 2.17, 37.41], [-2.66, 3.62, 37.0], [-1.29, 2.18, 36.56], [-5.34, 2.89, 36.2], [-3.04, 1.41, 35.72], [-2.4, 4.52, 35.31], [-1.04, 3.2, 34.88], [-4.32, 2.1, 34.48], [-3.64, 3.78, 34.14], [-1.2, 0.69, 33.35], [-5.31, 4.62, 33.43], [-3.98, 1.11, 32.85], [-2.4, 5.04, 31.8], [-2.05, 3.14, 31.72]], "largest_force_eV_per_A": 0.051}, "notes_on_the_results": {"warnings": ["The slab of Ca₃SnO carries a field, by which its levels are put 0.15 eV higher at the interface than in its middle. The values are less sure for that.", "Ca₃SnO's bare levels, and so the dipole, are those of its partly filled plane, and may be far from a real surface's. So may the line-up, where the crystals hardly bond.", "r²SCAN all but closes Ca₃SnO's gap, so its edges are less sure.", "In r²SCAN's narrower gaps the two crystals' bands overlap, so charge that passes between them may make the offsets too small.", "The crystals have begun to react or mix, and the values include that. These atoms have lost at least half of their shortest bonds to their own crystal, and are bonded to the other: 1 Ca of Ca₃SnO (from O to O)."]}, "run_times": ["structure search with the learned potential PET-MAD and D3 (140 atoms): 495 s on 16 vCPUs (AMD EPYC).", "r²SCAN+rVV10 potentials and edges of a bulk crystal in our DFT code, 2 runs (5 to 10 atoms): 4 to 5 s each on 16 vCPUs (AMD EPYC).", "HSE06 band edges of a bulk crystal in our DFT code, 2 runs (5 to 10 atoms): 7 to 8 s each on 16 vCPUs (AMD EPYC).", "r²SCAN+rVV10 relaxation of a slab in our DFT code, 3 runs (50 to 140 atoms): 48 to 767 s each on 16 vCPUs (AMD EPYC).", "r²SCAN+rVV10 single point of a slab in our DFT code, 3 runs (50 to 140 atoms): 33 to 174 s each on 16 vCPUs (AMD EPYC)."]}